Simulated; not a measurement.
{"series": "Thermal ALD on ScSi(010) with Si2Cl6 and then H2", "what_changes": "the metal's precursor", "about": "These values are gathered from the members' own records, and the series may have further members that aren't given here. A pair of members is compared in the methods that have both. The methods disagree on it if two put it in opposite orders, each by more than any stated margin, and it's otherwise too close to tell if one is within that margin. Signs are counted likewise. A percentage is null where the mean size is within the margin. Agreement between methods doesn't show that they're right.", "quantities": [{"quantity": "the lowest temperature at which the film grows, limited or not, in K", "methods_and_checks": ["Our own mean-field simulations of thermal ALD on one face of the film, every 25 °C from 50 to 650 °C, with rate constants from plane-wave DFT: rev-vdW-DF2's structures and vibrations, and each functional's single points. Doses are 10 Pa of the precursor for 2 s and 100 Pa of each co-reactant for 10 s. optB88-vdW is close kin to rev-vdW-DF2, and RPBE has no dispersion, which can give a molecule a false barrier to landing. The model has only the film's own surface and buries free carbon only where a quantity says so, so it can miss the decomposition that ends a real window. It assumes that by-products never return, so that an uphill cycle can run, that a dose of Si or B limits itself, and that just one layer of a compound film can react in a cycle, and mixes freely. It also assumes that H and a co-reactant's own species don't crowd the precursor's, though in DFT's layers they do. Many windows rest on that, so a note gives rev-vdW-DF2's value with shared crowding where it differs. Each cycle has its own list of steps, whose choice can change a carbon-bearing precursor's growth hundreds of times, and decide whether there is any. A full layer can jam, since a step's products need their whole size in it, which can give a false lack of growth. Growth can be very sensitive to those sizes: making one residue 7% smaller cut one cycle's a hundredfold, and giving fragments that differ only in H their own sizes, in place of one, moved some onsets by over 200 K, in several functionals alike. Growth counts as the film's where it's near its composition, the precursor doesn't go on depositing with its residues, and no one foreign solid stays favoured, with over one atom a nm² of its foreign elements on the face, through all the doses (in unlimited growth, the precursor's) of the last cycle, or of most of the last ones where they swing. One usually is after some dose, so a real film may be impure. Growth doesn't count as self-limited where a longer dose of the precursor, or of a co-reactant with Al or Zn, was found to raise the deposit steeply, to several layers. All four functionals put every checked deposition from a halide, a carbonyl or RuO4 too far uphill, by about half of its enthalpy's mean size, so a lack of growth, or etching, may be false even where they agree. This model missed our pass mark against published processes (70% of each outcome right, and temperatures within 50 K, better than guessing their median and 75% in order). So did an earlier version, whose cases guided its changes. It ran at its own doses, on flat faces, and is fitted to no case, but wasn't built blind to any. Growth counted, self-limited or not, at any temperature that the paper tried, unless one foreign solid stayed favoured. The figures are rev-vdW-DF2's. Its new cases are too few for a pass. Of 6 processes that grew the metal, it grew it in 3, but all of those are just old cases with one more dose. In 6 that grew an oxide or a nitride, it grew no metal, but nothing else either. For 7 precursors, its temperatures of decomposition were a mean 219 K from the published ones (42% of the absolute temperature; +162 K with its sign), or 120 K (23%; +40 K) if their carbon can become graphite, against 85 K for guessing their median. Many of the published ones are only upper bounds, and one is disputed. On the old cases, which are no test of the changes, it grew the metal in 19 of the 24 that did (RPBE in 4, and rev-vdW-DF2 in 2 if every adsorbate crowds every other), and wrongly in 3 of the 11 that didn't. It was off by 78 K (16%; +58 K) in 18 lowest reported temperatures of growth, against 47 K for guessing, and by 267 K (50%; +255 K) in 8 of decomposition, or 126 K (24%; +37 K) with graphite, against 86 K. Temperatures outside 50 to 650 °C count as those ends, and without graphite 9 of the 15 precursors didn't decompose below 650 °C. Most of the processes that grew the metal burn the ligands of Ru, Rh or Ir, and none confirms the model's growth from a chloride, or of a silicide or an aluminide. The model also missed our pass mark on published processes for Co, Cu, Ni, Pt, W and four nitrides, with no silicide or aluminide among them. They were listed beforehand, but the model was then changed after runs on closely related cycles, and a few weren't calculated. In rev-vdW-DF2 it grew the metal in 13 of 15 that did (7 if every adsorbate crowds every other, and 4 in RPBE), though two of those were only a Cu precursor's own decomposition. The count stayed at 13 until more of nitrogen's steps were added, which made it 14, but that came after these results had been seen, so the gain is no test. It grew the metal in just 2 of 12 more that had been set aside as poorer tests. It grew a conducting nitride in 2 of 10 that did, and only from 450 °C. Of 28 that gave an oxide, another nitride or nothing, it wrongly grew the conductor in 11 (4 with that crowding), and nothing in 14. With O₂ or O₃ as the only co-reactant, all 12 processes of Co, Cu, Ni and W really gave oxides, but it gave the metal in 7. It was off by a mean 122 K (23% of the absolute temperature; +89 K with its sign) in 11 lowest reported temperatures of growth, most of all on the nitrides, against 79 K for guessing their median. In 11 temperatures of decomposition, many only bounds and none on Cu or Ni, it was off by 264 K (51%; +264 K), or 135 K (26%; +84 K) with graphite, against 66 K. Those figures count as 650 °C the 2 that didn't grow below that, and the 7 that didn't decompose (1 with graphite)."], "members": [{"member": "Sc(Me-amd)3", "note": "None up to 923 K in rev-vdW-DF2, r²SCAN+rVV10, optB88-vdW and RPBE. The cycles already deposit from 723 K in rev-vdW-DF2 (solid ScN), 798 K in r²SCAN+rVV10 (solid Si3N4) and 748 K in optB88-vdW (solid ScN), and only the favouring of that solid keeps this from counting. How much of it would form wasn't calculated. The precursor's carbon has no sink in the model's main runs, so any that stays shuts the face, and limits the growth by assumption. A lack of deposition by the precursor alone, or a window's upper end, is therefore no sign that it's stable. In the other limit, if its carbon can also become graphite with no barrier, which may be too easy, the precursor alone first goes on depositing at 475 °C in rev-vdW-DF2. Only bare C atoms and chains become graphite, so any other fragments can jam the face, and delay that by over 100 K. Near or below the simulated amounts of N*, DFT's layers rebuild the face or react, so their saturation is unsure, and a real face may go on reacting."}, {"member": "Sc(Me-amd)Cp2", "note": "None up to 923 K in rev-vdW-DF2, r²SCAN+rVV10, optB88-vdW and RPBE. The cycles already deposit from 723 K in rev-vdW-DF2 (solid ScN), 798 K in r²SCAN+rVV10 (solid SiC) and 748 K in optB88-vdW (solid ScN), and only the favouring of that solid keeps this from counting. How much of it would form wasn't calculated. As the precursor lands, a ligand already lets go of much of its hold on the metal, so its binding includes that, and its first barriers aren't those of the whole molecule. Whether a search finds such a form is partly chance, and can make similar precursors' binding differ by over 2 eV. The precursor's carbon has no sink in the model's main runs, so any that stays shuts the face, and limits the growth by assumption. A lack of deposition by the precursor alone, or a window's upper end, is therefore no sign that it's stable. In the other limit, if its carbon can also become graphite with no barrier, which may be too easy, the precursor alone first goes on depositing at 450 °C in rev-vdW-DF2. Only bare C atoms and chains become graphite, so any other fragments can jam the face, and delay that by over 100 K. Near or below the simulated amounts of N*, DFT's layers rebuild the face or react, so their saturation is unsure, and a real face may go on reacting."}, {"member": "Sc(MeCp)3", "note": "None up to 923 K in rev-vdW-DF2, r²SCAN+rVV10, optB88-vdW and RPBE. The cycles already deposit from 623 K in rev-vdW-DF2 (solid SiC), 723 K in r²SCAN+rVV10 (solid SiC) and 698 K in optB88-vdW (solid C), and only the favouring of that solid keeps this from counting. How much of it would form wasn't calculated. Any metal from the precursor by itself grows at this compound face's rates, though it would soon cover the face, so such growth may be false. As the precursor lands, a ligand already lets go of much of its hold on the metal, so its binding includes that, and its first barriers aren't those of the whole molecule. Whether a search finds such a form is partly chance, and can make similar precursors' binding differ by over 2 eV. The precursor's carbon has no sink in the model's main runs, so any that stays shuts the face, and limits the growth by assumption. A lack of deposition by the precursor alone, or a window's upper end, is therefore no sign that it's stable. In the other limit, if its carbon can also become graphite with no barrier, which may be too easy, the precursor alone first goes on depositing at 325 °C in rev-vdW-DF2. Only bare C atoms and chains become graphite, so any other fragments can jam the face, and delay that by over 100 K. ScCl3 leaves as fast as its vapour pressure in the model allows at 325 °C in optB88-vdW. That rate is an upper bound, and the pressure can be several powers of ten off, so any etching, onset or end of growth there is unsure. At 325 to 375 °C in optB88-vdW the cycles don't settle, but swing, and their mean is given. Such swings need the model's uniform layer, and may not be real."}, {"member": "Sc(N(CH3)2)3", "note": "None up to 923 K in rev-vdW-DF2, r²SCAN+rVV10, optB88-vdW and RPBE. The cycles already deposit from 673 K in rev-vdW-DF2 (solid C), 748 K in r²SCAN+rVV10 (solid Si3N4), 698 K in optB88-vdW (solid ScN) and 648 K in RPBE (solid C), and only the favouring of that solid keeps this from counting. How much of it would form wasn't calculated. Any metal from the precursor by itself grows at this compound face's rates, though it would soon cover the face, so such growth may be false. The precursor's carbon has no sink in the model's main runs, so any that stays shuts the face, and limits the growth by assumption. A lack of deposition by the precursor alone, or a window's upper end, is therefore no sign that it's stable. In the other limit, if its carbon can also become graphite with no barrier, which may be too easy, the precursor alone first goes on depositing at 425 °C in rev-vdW-DF2. Only bare C atoms and chains become graphite, so any other fragments can jam the face, and delay that by over 100 K. Near or below the simulated amounts of N*, DFT's layers rebuild the face or react, so their saturation is unsure, and a real face may go on reacting."}, {"member": "Sc(acac)3", "note": "None up to 923 K in rev-vdW-DF2, r²SCAN+rVV10, optB88-vdW and RPBE. With shared crowding, 873 K. The cycles already deposit from 823 K in rev-vdW-DF2 (solid Sc2O3), 873 K in r²SCAN+rVV10 (solid SiC) and 873 K in optB88-vdW (solid C), and only the favouring of that solid keeps this from counting. How much of it would form wasn't calculated. As the precursor lands, a ligand already lets go of much of its hold on the metal, so its binding includes that, and its first barriers aren't those of the whole molecule. Whether a search finds such a form is partly chance, and can make similar precursors' binding differ by over 2 eV. The precursor's carbon has no sink in the model's main runs, so any that stays shuts the face, and limits the growth by assumption. A lack of deposition by the precursor alone, or a window's upper end, is therefore no sign that it's stable. In the other limit, if its carbon can also become graphite with no barrier, which may be too easy, the precursor alone still stops up to 650 °C in rev-vdW-DF2. Other residues, or fragments that don't reach bare C, can still shut the face, so that is no sign of stability either. Near or below the simulated amounts of O*, DFT's layers rebuild the face or react, so their saturation is unsure, and a real face may go on reacting."}, {"member": "ScBr3", "note": "None up to 923 K in rev-vdW-DF2, r²SCAN+rVV10, optB88-vdW and RPBE. In rev-vdW-DF2 ScBr3's dose is over 10,000 times its vapour pressure at 50 to 325 °C, so it would probably just condense there. The model doesn't let it, so any growth there may be false."}, {"member": "ScCl3", "note": "None up to 923 K in r²SCAN+rVV10 and optB88-vdW. With shared crowding, none. In rev-vdW-DF2 ScCl3's dose is over 10,000 times its vapour pressure at 50 to 350 °C, so it would probably just condense there. The model doesn't let it, so any growth there may be false. Near or below the simulated amounts of Cl*, DFT's layers rebuild the face or react, so their saturation is unsure, and a real face may go on reacting.", "rev-vdW-DF2": 923.0, "RPBE": 873.0}, {"member": "ScCp2Cl", "note": "None up to 923 K in rev-vdW-DF2, r²SCAN+rVV10 and optB88-vdW. The cycles already deposit from 748 K in rev-vdW-DF2 (solid SiC), 773 K in r²SCAN+rVV10 (solid SiC) and 748 K in optB88-vdW (solid SiC), and only the favouring of that solid keeps this from counting. How much of it would form wasn't calculated. The precursor's carbon has no sink in the model's main runs, so any that stays shuts the face, and limits the growth by assumption. A lack of deposition by the precursor alone, or a window's upper end, is therefore no sign that it's stable. In the other limit, if its carbon can also become graphite with no barrier, which may be too easy, the precursor alone first goes on depositing at 400 °C in rev-vdW-DF2. Only bare C atoms and chains become graphite, so any other fragments can jam the face, and delay that by over 100 K. Near or below the simulated amounts of Cl*, DFT's layers rebuild the face or react, so their saturation is unsure, and a real face may go on reacting.", "RPBE": 923.0}, {"member": "ScCp3", "note": "None up to 923 K in rev-vdW-DF2, r²SCAN+rVV10 and optB88-vdW. The cycles already deposit from 673 K in rev-vdW-DF2 (solid SiC), 748 K in r²SCAN+rVV10 (solid SiC), 698 K in optB88-vdW (solid C) and 648 K in RPBE (solid C), and only the favouring of that solid keeps this from counting. How much of it would form wasn't calculated. As the precursor lands, a ligand already lets go of much of its hold on the metal, so its binding includes that, and its first barriers aren't those of the whole molecule. Whether a search finds such a form is partly chance, and can make similar precursors' binding differ by over 2 eV. The precursor's carbon has no sink in the model's main runs, so any that stays shuts the face, and limits the growth by assumption. A lack of deposition by the precursor alone, or a window's upper end, is therefore no sign that it's stable. In the other limit, if its carbon can also become graphite with no barrier, which may be too easy, the precursor alone first goes on depositing at 425 °C in rev-vdW-DF2. Only bare C atoms and chains become graphite, so any other fragments can jam the face, and delay that by over 100 K. ", "RPBE": 698.0}, {"member": "ScI3", "note": "None up to 923 K in rev-vdW-DF2, r²SCAN+rVV10, optB88-vdW and RPBE. In rev-vdW-DF2 ScI3's dose is over 10,000 times its vapour pressure at 50 to 325 °C, so it would probably just condense there. The model doesn't let it, so any growth there may be false."}]}, {"quantity": "the lowest temperature at which the precursor by itself goes on depositing its metal, or a carbide, nitride, oxide or phosphide of it, in K", "methods_and_checks": ["Our own mean-field simulations of thermal ALD on one face of the film, every 25 °C from 50 to 650 °C, with rate constants from plane-wave DFT: rev-vdW-DF2's structures and vibrations, and each functional's single points. Doses are 10 Pa of the precursor for 2 s and 100 Pa of each co-reactant for 10 s. optB88-vdW is close kin to rev-vdW-DF2, and RPBE has no dispersion, which can give a molecule a false barrier to landing. The model has only the film's own surface and buries free carbon only where a quantity says so, so it can miss the decomposition that ends a real window. It assumes that by-products never return, so that an uphill cycle can run, that a dose of Si or B limits itself, and that just one layer of a compound film can react in a cycle, and mixes freely. It also assumes that H and a co-reactant's own species don't crowd the precursor's, though in DFT's layers they do. Many windows rest on that, so a note gives rev-vdW-DF2's value with shared crowding where it differs. Each cycle has its own list of steps, whose choice can change a carbon-bearing precursor's growth hundreds of times, and decide whether there is any. A full layer can jam, since a step's products need their whole size in it, which can give a false lack of growth. Growth can be very sensitive to those sizes: making one residue 7% smaller cut one cycle's a hundredfold, and giving fragments that differ only in H their own sizes, in place of one, moved some onsets by over 200 K, in several functionals alike. Growth counts as the film's where it's near its composition, the precursor doesn't go on depositing with its residues, and no one foreign solid stays favoured, with over one atom a nm² of its foreign elements on the face, through all the doses (in unlimited growth, the precursor's) of the last cycle, or of most of the last ones where they swing. One usually is after some dose, so a real film may be impure. Growth doesn't count as self-limited where a longer dose of the precursor, or of a co-reactant with Al or Zn, was found to raise the deposit steeply, to several layers. All four functionals put every checked deposition from a halide, a carbonyl or RuO4 too far uphill, by about half of its enthalpy's mean size, so a lack of growth, or etching, may be false even where they agree. This model missed our pass mark against published processes (70% of each outcome right, and temperatures within 50 K, better than guessing their median and 75% in order). So did an earlier version, whose cases guided its changes. It ran at its own doses, on flat faces, and is fitted to no case, but wasn't built blind to any. Growth counted, self-limited or not, at any temperature that the paper tried, unless one foreign solid stayed favoured. The figures are rev-vdW-DF2's. Its new cases are too few for a pass. Of 6 processes that grew the metal, it grew it in 3, but all of those are just old cases with one more dose. In 6 that grew an oxide or a nitride, it grew no metal, but nothing else either. For 7 precursors, its temperatures of decomposition were a mean 219 K from the published ones (42% of the absolute temperature; +162 K with its sign), or 120 K (23%; +40 K) if their carbon can become graphite, against 85 K for guessing their median. Many of the published ones are only upper bounds, and one is disputed. On the old cases, which are no test of the changes, it grew the metal in 19 of the 24 that did (RPBE in 4, and rev-vdW-DF2 in 2 if every adsorbate crowds every other), and wrongly in 3 of the 11 that didn't. It was off by 78 K (16%; +58 K) in 18 lowest reported temperatures of growth, against 47 K for guessing, and by 267 K (50%; +255 K) in 8 of decomposition, or 126 K (24%; +37 K) with graphite, against 86 K. Temperatures outside 50 to 650 °C count as those ends, and without graphite 9 of the 15 precursors didn't decompose below 650 °C. Most of the processes that grew the metal burn the ligands of Ru, Rh or Ir, and none confirms the model's growth from a chloride, or of a silicide or an aluminide. The model also missed our pass mark on published processes for Co, Cu, Ni, Pt, W and four nitrides, with no silicide or aluminide among them. They were listed beforehand, but the model was then changed after runs on closely related cycles, and a few weren't calculated. In rev-vdW-DF2 it grew the metal in 13 of 15 that did (7 if every adsorbate crowds every other, and 4 in RPBE), though two of those were only a Cu precursor's own decomposition. The count stayed at 13 until more of nitrogen's steps were added, which made it 14, but that came after these results had been seen, so the gain is no test. It grew the metal in just 2 of 12 more that had been set aside as poorer tests. It grew a conducting nitride in 2 of 10 that did, and only from 450 °C. Of 28 that gave an oxide, another nitride or nothing, it wrongly grew the conductor in 11 (4 with that crowding), and nothing in 14. With O₂ or O₃ as the only co-reactant, all 12 processes of Co, Cu, Ni and W really gave oxides, but it gave the metal in 7. It was off by a mean 122 K (23% of the absolute temperature; +89 K with its sign) in 11 lowest reported temperatures of growth, most of all on the nitrides, against 79 K for guessing their median. In 11 temperatures of decomposition, many only bounds and none on Cu or Ni, it was off by 264 K (51%; +264 K), or 135 K (26%; +84 K) with graphite, against 66 K. Those figures count as 650 °C the 2 that didn't grow below that, and the 7 that didn't decompose (1 with graphite)."], "members": [{"member": "Sc(Me-amd)3", "note": "No temperature can be given in rev-vdW-DF2, r²SCAN+rVV10, optB88-vdW and RPBE. With shared crowding, 748 K. The precursor's carbon has no sink in the model's main runs, so any that stays shuts the face, and limits the growth by assumption. A lack of deposition by the precursor alone, or a window's upper end, is therefore no sign that it's stable. In the other limit, if its carbon can also become graphite with no barrier, which may be too easy, the precursor alone first goes on depositing at 475 °C in rev-vdW-DF2. Only bare C atoms and chains become graphite, so any other fragments can jam the face, and delay that by over 100 K. Near or below the simulated amounts of N*, DFT's layers rebuild the face or react, so their saturation is unsure, and a real face may go on reacting."}, {"member": "Sc(Me-amd)Cp2", "note": "No temperature can be given in rev-vdW-DF2, r²SCAN+rVV10, optB88-vdW and RPBE. As the precursor lands, a ligand already lets go of much of its hold on the metal, so its binding includes that, and its first barriers aren't those of the whole molecule. Whether a search finds such a form is partly chance, and can make similar precursors' binding differ by over 2 eV. The precursor's carbon has no sink in the model's main runs, so any that stays shuts the face, and limits the growth by assumption. A lack of deposition by the precursor alone, or a window's upper end, is therefore no sign that it's stable. In the other limit, if its carbon can also become graphite with no barrier, which may be too easy, the precursor alone first goes on depositing at 450 °C in rev-vdW-DF2. Only bare C atoms and chains become graphite, so any other fragments can jam the face, and delay that by over 100 K. Near or below the simulated amounts of N*, DFT's layers rebuild the face or react, so their saturation is unsure, and a real face may go on reacting."}, {"member": "Sc(MeCp)3", "note": "No temperature can be given in r²SCAN+rVV10 and RPBE. With shared crowding, 623 K. Any metal from the precursor by itself grows at this compound face's rates, though it would soon cover the face, so such growth may be false. As the precursor lands, a ligand already lets go of much of its hold on the metal, so its binding includes that, and its first barriers aren't those of the whole molecule. Whether a search finds such a form is partly chance, and can make similar precursors' binding differ by over 2 eV. The precursor's carbon has no sink in the model's main runs, so any that stays shuts the face, and limits the growth by assumption. A lack of deposition by the precursor alone, or a window's upper end, is therefore no sign that it's stable. In the other limit, if its carbon can also become graphite with no barrier, which may be too easy, the precursor alone first goes on depositing at 325 °C in rev-vdW-DF2. Only bare C atoms and chains become graphite, so any other fragments can jam the face, and delay that by over 100 K.", "rev-vdW-DF2": 923.0, "optB88-vdW": 748.0}, {"member": "Sc(N(CH3)2)3", "note": "With shared crowding, 673 K. Any metal from the precursor by itself grows at this compound face's rates, though it would soon cover the face, so such growth may be false. The precursor's carbon has no sink in the model's main runs, so any that stays shuts the face, and limits the growth by assumption. A lack of deposition by the precursor alone, or a window's upper end, is therefore no sign that it's stable. In the other limit, if its carbon can also become graphite with no barrier, which may be too easy, the precursor alone first goes on depositing at 425 °C in rev-vdW-DF2. Only bare C atoms and chains become graphite, so any other fragments can jam the face, and delay that by over 100 K. Near or below the simulated amounts of N*, DFT's layers rebuild the face or react, so their saturation is unsure, and a real face may go on reacting.", "rev-vdW-DF2": 698.0, "r²SCAN+rVV10": 773.0, "optB88-vdW": 698.0, "RPBE": 698.0}, {"member": "Sc(acac)3", "note": "No temperature can be given in rev-vdW-DF2, r²SCAN+rVV10, optB88-vdW and RPBE. With shared crowding, 898 K. As the precursor lands, a ligand already lets go of much of its hold on the metal, so its binding includes that, and its first barriers aren't those of the whole molecule. Whether a search finds such a form is partly chance, and can make similar precursors' binding differ by over 2 eV. The precursor's carbon has no sink in the model's main runs, so any that stays shuts the face, and limits the growth by assumption. A lack of deposition by the precursor alone, or a window's upper end, is therefore no sign that it's stable. In the other limit, if its carbon can also become graphite with no barrier, which may be too easy, the precursor alone still stops up to 650 °C in rev-vdW-DF2. Other residues, or fragments that don't reach bare C, can still shut the face, so that is no sign of stability either. Near or below the simulated amounts of O*, DFT's layers rebuild the face or react, so their saturation is unsure, and a real face may go on reacting."}, {"member": "ScBr3", "note": "None up to 923 K in rev-vdW-DF2, r²SCAN+rVV10, optB88-vdW and RPBE. In rev-vdW-DF2 ScBr3's dose is over 10,000 times its vapour pressure at 50 to 325 °C, so it would probably just condense there. The model doesn't let it, so any growth there may be false."}, {"member": "ScCl3", "note": "None up to 923 K in rev-vdW-DF2, r²SCAN+rVV10, optB88-vdW and RPBE. In rev-vdW-DF2 ScCl3's dose is over 10,000 times its vapour pressure at 50 to 350 °C, so it would probably just condense there. The model doesn't let it, so any growth there may be false. Near or below the simulated amounts of Cl*, DFT's layers rebuild the face or react, so their saturation is unsure, and a real face may go on reacting."}, {"member": "ScCp2Cl", "note": "No temperature can be given in rev-vdW-DF2, r²SCAN+rVV10, optB88-vdW and RPBE. The precursor's carbon has no sink in the model's main runs, so any that stays shuts the face, and limits the growth by assumption. A lack of deposition by the precursor alone, or a window's upper end, is therefore no sign that it's stable. In the other limit, if its carbon can also become graphite with no barrier, which may be too easy, the precursor alone first goes on depositing at 400 °C in rev-vdW-DF2. Only bare C atoms and chains become graphite, so any other fragments can jam the face, and delay that by over 100 K. Near or below the simulated amounts of Cl*, DFT's layers rebuild the face or react, so their saturation is unsure, and a real face may go on reacting."}, {"member": "ScCp3", "note": "No temperature can be given in rev-vdW-DF2, r²SCAN+rVV10, optB88-vdW and RPBE. As the precursor lands, a ligand already lets go of much of its hold on the metal, so its binding includes that, and its first barriers aren't those of the whole molecule. Whether a search finds such a form is partly chance, and can make similar precursors' binding differ by over 2 eV. The precursor's carbon has no sink in the model's main runs, so any that stays shuts the face, and limits the growth by assumption. A lack of deposition by the precursor alone, or a window's upper end, is therefore no sign that it's stable. In the other limit, if its carbon can also become graphite with no barrier, which may be too easy, the precursor alone first goes on depositing at 425 °C in rev-vdW-DF2. Only bare C atoms and chains become graphite, so any other fragments can jam the face, and delay that by over 100 K."}, {"member": "ScI3", "note": "None up to 923 K in rev-vdW-DF2, r²SCAN+rVV10, optB88-vdW and RPBE. In rev-vdW-DF2 ScI3's dose is over 10,000 times its vapour pressure at 50 to 325 °C, so it would probably just condense there. The model doesn't let it, so any growth there may be false."}], "agreement": {"margin": 25.0, "all methods but RPBE": {"on_each_member's_sign": {"agree": 2, "disagree": 0}, "on_each_pair's_order": {"agree": 1, "disagree": 0}}, "all methods": {"on_each_member's_sign": {"agree": 2, "disagree": 0}, "on_each_pair's_order": {"agree": 1, "disagree": 0}}, "optB88-vdW against rev-vdW-DF2": {"on_each_member's_sign": {"agree": 2, "disagree": 0}, "on_each_pair's_order": {"agree": 1, "disagree": 0}, "mean_difference": -87.5, "mean_absolute_difference_as_percent_of_the_mean_size": 10.8, "mean_absolute_difference_in_changes_between_members_as_percent_of_their_mean_size": 77.8}}}, {"quantity": "the lowest temperature at which one dose of the precursor by itself leaves a C atom a nm² in broken ligands, in K", "methods_and_checks": ["Our own mean-field simulations of thermal ALD on one face of the film, every 25 °C from 50 to 650 °C, with rate constants from plane-wave DFT: rev-vdW-DF2's structures and vibrations, and each functional's single points. Doses are 10 Pa of the precursor for 2 s and 100 Pa of each co-reactant for 10 s. optB88-vdW is close kin to rev-vdW-DF2, and RPBE has no dispersion, which can give a molecule a false barrier to landing. The model has only the film's own surface and buries free carbon only where a quantity says so, so it can miss the decomposition that ends a real window. It assumes that by-products never return, so that an uphill cycle can run, that a dose of Si or B limits itself, and that just one layer of a compound film can react in a cycle, and mixes freely. It also assumes that H and a co-reactant's own species don't crowd the precursor's, though in DFT's layers they do. Many windows rest on that, so a note gives rev-vdW-DF2's value with shared crowding where it differs. Each cycle has its own list of steps, whose choice can change a carbon-bearing precursor's growth hundreds of times, and decide whether there is any. A full layer can jam, since a step's products need their whole size in it, which can give a false lack of growth. Growth can be very sensitive to those sizes: making one residue 7% smaller cut one cycle's a hundredfold, and giving fragments that differ only in H their own sizes, in place of one, moved some onsets by over 200 K, in several functionals alike. Growth counts as the film's where it's near its composition, the precursor doesn't go on depositing with its residues, and no one foreign solid stays favoured, with over one atom a nm² of its foreign elements on the face, through all the doses (in unlimited growth, the precursor's) of the last cycle, or of most of the last ones where they swing. One usually is after some dose, so a real film may be impure. Growth doesn't count as self-limited where a longer dose of the precursor, or of a co-reactant with Al or Zn, was found to raise the deposit steeply, to several layers. All four functionals put every checked deposition from a halide, a carbonyl or RuO4 too far uphill, by about half of its enthalpy's mean size, so a lack of growth, or etching, may be false even where they agree. This model missed our pass mark against published processes (70% of each outcome right, and temperatures within 50 K, better than guessing their median and 75% in order). So did an earlier version, whose cases guided its changes. It ran at its own doses, on flat faces, and is fitted to no case, but wasn't built blind to any. Growth counted, self-limited or not, at any temperature that the paper tried, unless one foreign solid stayed favoured. The figures are rev-vdW-DF2's. Its new cases are too few for a pass. Of 6 processes that grew the metal, it grew it in 3, but all of those are just old cases with one more dose. In 6 that grew an oxide or a nitride, it grew no metal, but nothing else either. For 7 precursors, its temperatures of decomposition were a mean 219 K from the published ones (42% of the absolute temperature; +162 K with its sign), or 120 K (23%; +40 K) if their carbon can become graphite, against 85 K for guessing their median. Many of the published ones are only upper bounds, and one is disputed. On the old cases, which are no test of the changes, it grew the metal in 19 of the 24 that did (RPBE in 4, and rev-vdW-DF2 in 2 if every adsorbate crowds every other), and wrongly in 3 of the 11 that didn't. It was off by 78 K (16%; +58 K) in 18 lowest reported temperatures of growth, against 47 K for guessing, and by 267 K (50%; +255 K) in 8 of decomposition, or 126 K (24%; +37 K) with graphite, against 86 K. Temperatures outside 50 to 650 °C count as those ends, and without graphite 9 of the 15 precursors didn't decompose below 650 °C. Most of the processes that grew the metal burn the ligands of Ru, Rh or Ir, and none confirms the model's growth from a chloride, or of a silicide or an aluminide. The model also missed our pass mark on published processes for Co, Cu, Ni, Pt, W and four nitrides, with no silicide or aluminide among them. They were listed beforehand, but the model was then changed after runs on closely related cycles, and a few weren't calculated. In rev-vdW-DF2 it grew the metal in 13 of 15 that did (7 if every adsorbate crowds every other, and 4 in RPBE), though two of those were only a Cu precursor's own decomposition. The count stayed at 13 until more of nitrogen's steps were added, which made it 14, but that came after these results had been seen, so the gain is no test. It grew the metal in just 2 of 12 more that had been set aside as poorer tests. It grew a conducting nitride in 2 of 10 that did, and only from 450 °C. Of 28 that gave an oxide, another nitride or nothing, it wrongly grew the conductor in 11 (4 with that crowding), and nothing in 14. With O₂ or O₃ as the only co-reactant, all 12 processes of Co, Cu, Ni and W really gave oxides, but it gave the metal in 7. It was off by a mean 122 K (23% of the absolute temperature; +89 K with its sign) in 11 lowest reported temperatures of growth, most of all on the nitrides, against 79 K for guessing their median. In 11 temperatures of decomposition, many only bounds and none on Cu or Ni, it was off by 264 K (51%; +264 K), or 135 K (26%; +84 K) with graphite, against 66 K. Those figures count as 650 °C the 2 that didn't grow below that, and the 7 that didn't decompose (1 with graphite)."], "members": [{"member": "Sc(Me-amd)3", "note": "None up to 923 K in RPBE. Perhaps lower in rev-vdW-DF2, r²SCAN+rVV10 and optB88-vdW. With shared crowding, 473 K. The precursor's carbon has no sink in the model's main runs, so any that stays shuts the face, and limits the growth by assumption. A lack of deposition by the precursor alone, or a window's upper end, is therefore no sign that it's stable. In the other limit, if its carbon can also become graphite with no barrier, which may be too easy, the precursor alone first goes on depositing at 475 °C in rev-vdW-DF2. Only bare C atoms and chains become graphite, so any other fragments can jam the face, and delay that by over 100 K. Near or below the simulated amounts of N*, DFT's layers rebuild the face or react, so their saturation is unsure, and a real face may go on reacting.", "rev-vdW-DF2": 323.0, "r²SCAN+rVV10": 323.0, "optB88-vdW": 323.0}, {"member": "Sc(Me-amd)Cp2", "note": "None up to 923 K in RPBE. With shared crowding, 548 K. As the precursor lands, a ligand already lets go of much of its hold on the metal, so its binding includes that, and its first barriers aren't those of the whole molecule. Whether a search finds such a form is partly chance, and can make similar precursors' binding differ by over 2 eV. The precursor's carbon has no sink in the model's main runs, so any that stays shuts the face, and limits the growth by assumption. A lack of deposition by the precursor alone, or a window's upper end, is therefore no sign that it's stable. In the other limit, if its carbon can also become graphite with no barrier, which may be too easy, the precursor alone first goes on depositing at 450 °C in rev-vdW-DF2. Only bare C atoms and chains become graphite, so any other fragments can jam the face, and delay that by over 100 K. Near or below the simulated amounts of N*, DFT's layers rebuild the face or react, so their saturation is unsure, and a real face may go on reacting.", "rev-vdW-DF2": 523.0, "r²SCAN+rVV10": 548.0, "optB88-vdW": 523.0}, {"member": "Sc(MeCp)3", "note": "None up to 923 K in RPBE. Perhaps lower in rev-vdW-DF2, r²SCAN+rVV10 and optB88-vdW. With shared crowding, 373 K. Any metal from the precursor by itself grows at this compound face's rates, though it would soon cover the face, so such growth may be false. As the precursor lands, a ligand already lets go of much of its hold on the metal, so its binding includes that, and its first barriers aren't those of the whole molecule. Whether a search finds such a form is partly chance, and can make similar precursors' binding differ by over 2 eV. The precursor's carbon has no sink in the model's main runs, so any that stays shuts the face, and limits the growth by assumption. A lack of deposition by the precursor alone, or a window's upper end, is therefore no sign that it's stable. In the other limit, if its carbon can also become graphite with no barrier, which may be too easy, the precursor alone first goes on depositing at 325 °C in rev-vdW-DF2. Only bare C atoms and chains become graphite, so any other fragments can jam the face, and delay that by over 100 K.", "rev-vdW-DF2": 323.0, "r²SCAN+rVV10": 323.0, "optB88-vdW": 323.0}, {"member": "Sc(N(CH3)2)3", "note": "Perhaps lower in rev-vdW-DF2, r²SCAN+rVV10, optB88-vdW and RPBE. Any metal from the precursor by itself grows at this compound face's rates, though it would soon cover the face, so such growth may be false. The precursor's carbon has no sink in the model's main runs, so any that stays shuts the face, and limits the growth by assumption. A lack of deposition by the precursor alone, or a window's upper end, is therefore no sign that it's stable. In the other limit, if its carbon can also become graphite with no barrier, which may be too easy, the precursor alone first goes on depositing at 425 °C in rev-vdW-DF2. Only bare C atoms and chains become graphite, so any other fragments can jam the face, and delay that by over 100 K. Near or below the simulated amounts of N*, DFT's layers rebuild the face or react, so their saturation is unsure, and a real face may go on reacting.", "rev-vdW-DF2": 323.0, "r²SCAN+rVV10": 323.0, "optB88-vdW": 323.0, "RPBE": 323.0}, {"member": "Sc(acac)3", "note": "Perhaps lower in rev-vdW-DF2, r²SCAN+rVV10, optB88-vdW and RPBE. As the precursor lands, a ligand already lets go of much of its hold on the metal, so its binding includes that, and its first barriers aren't those of the whole molecule. Whether a search finds such a form is partly chance, and can make similar precursors' binding differ by over 2 eV. The precursor's carbon has no sink in the model's main runs, so any that stays shuts the face, and limits the growth by assumption. A lack of deposition by the precursor alone, or a window's upper end, is therefore no sign that it's stable. In the other limit, if its carbon can also become graphite with no barrier, which may be too easy, the precursor alone still stops up to 650 °C in rev-vdW-DF2. Other residues, or fragments that don't reach bare C, can still shut the face, so that is no sign of stability either. Near or below the simulated amounts of O*, DFT's layers rebuild the face or react, so their saturation is unsure, and a real face may go on reacting.", "rev-vdW-DF2": 323.0, "r²SCAN+rVV10": 323.0, "optB88-vdW": 323.0, "RPBE": 323.0}, {"member": "ScCp2Cl", "note": "Perhaps lower in rev-vdW-DF2, r²SCAN+rVV10, optB88-vdW and RPBE. The precursor's carbon has no sink in the model's main runs, so any that stays shuts the face, and limits the growth by assumption. A lack of deposition by the precursor alone, or a window's upper end, is therefore no sign that it's stable. In the other limit, if its carbon can also become graphite with no barrier, which may be too easy, the precursor alone first goes on depositing at 400 °C in rev-vdW-DF2. Only bare C atoms and chains become graphite, so any other fragments can jam the face, and delay that by over 100 K. Near or below the simulated amounts of Cl*, DFT's layers rebuild the face or react, so their saturation is unsure, and a real face may go on reacting.", "rev-vdW-DF2": 323.0, "r²SCAN+rVV10": 323.0, "optB88-vdW": 323.0, "RPBE": 323.0}, {"member": "ScCp3", "note": "Perhaps lower in rev-vdW-DF2, r²SCAN+rVV10, optB88-vdW and RPBE. As the precursor lands, a ligand already lets go of much of its hold on the metal, so its binding includes that, and its first barriers aren't those of the whole molecule. Whether a search finds such a form is partly chance, and can make similar precursors' binding differ by over 2 eV. The precursor's carbon has no sink in the model's main runs, so any that stays shuts the face, and limits the growth by assumption. A lack of deposition by the precursor alone, or a window's upper end, is therefore no sign that it's stable. In the other limit, if its carbon can also become graphite with no barrier, which may be too easy, the precursor alone first goes on depositing at 425 °C in rev-vdW-DF2. Only bare C atoms and chains become graphite, so any other fragments can jam the face, and delay that by over 100 K.", "rev-vdW-DF2": 323.0, "r²SCAN+rVV10": 323.0, "optB88-vdW": 323.0, "RPBE": 323.0}], "agreement": {"margin": 25.0, "all methods but RPBE": {"on_each_member's_sign": {"agree": 7, "disagree": 0}, "on_each_pair's_order": {"agree": 6, "disagree": 0, "too_close_to_tell": 15}}, "all methods": {"on_each_member's_sign": {"agree": 7, "disagree": 0}, "on_each_pair's_order": {"agree": 6, "disagree": 0, "too_close_to_tell": 15}}, "r²SCAN+rVV10 against rev-vdW-DF2": {"on_each_member's_sign": {"agree": 7, "disagree": 0}, "on_each_pair's_order": {"agree": 6, "disagree": 0, "too_close_to_tell": 15}, "mean_difference": 3.57, "mean_absolute_difference_as_percent_of_the_mean_size": 1.0, "mean_absolute_difference_in_changes_between_members_as_percent_of_their_mean_size": 12.5}, "optB88-vdW against rev-vdW-DF2": {"on_each_member's_sign": {"agree": 7, "disagree": 0}, "on_each_pair's_order": {"agree": 6, "disagree": 0, "too_close_to_tell": 15}, "mean_difference": 0.0, "mean_absolute_difference_as_percent_of_the_mean_size": 0.0, "mean_absolute_difference_in_changes_between_members_as_percent_of_their_mean_size": 0.0}, "RPBE against rev-vdW-DF2": {"on_each_member's_sign": {"agree": 4, "disagree": 0}, "on_each_pair's_order": {"agree": 0, "disagree": 0, "too_close_to_tell": 6}, "mean_difference": 0.0, "mean_absolute_difference_as_percent_of_the_mean_size": 0.0, "mean_absolute_difference_in_changes_between_members_as_percent_of_their_mean_size": null}}}, {"quantity": "the lowest temperature at which the precursor by itself goes on depositing if its carbon can also become graphite with no barrier, in K", "methods_and_checks": ["Our own mean-field simulations of thermal ALD on one face of the film, every 25 °C from 50 to 650 °C, with rate constants from plane-wave DFT: rev-vdW-DF2's structures and vibrations, and each functional's single points. Doses are 10 Pa of the precursor for 2 s and 100 Pa of each co-reactant for 10 s. optB88-vdW is close kin to rev-vdW-DF2, and RPBE has no dispersion, which can give a molecule a false barrier to landing. The model has only the film's own surface and buries free carbon only where a quantity says so, so it can miss the decomposition that ends a real window. It assumes that by-products never return, so that an uphill cycle can run, that a dose of Si or B limits itself, and that just one layer of a compound film can react in a cycle, and mixes freely. It also assumes that H and a co-reactant's own species don't crowd the precursor's, though in DFT's layers they do. Many windows rest on that, so a note gives rev-vdW-DF2's value with shared crowding where it differs. Each cycle has its own list of steps, whose choice can change a carbon-bearing precursor's growth hundreds of times, and decide whether there is any. A full layer can jam, since a step's products need their whole size in it, which can give a false lack of growth. Growth can be very sensitive to those sizes: making one residue 7% smaller cut one cycle's a hundredfold, and giving fragments that differ only in H their own sizes, in place of one, moved some onsets by over 200 K, in several functionals alike. Growth counts as the film's where it's near its composition, the precursor doesn't go on depositing with its residues, and no one foreign solid stays favoured, with over one atom a nm² of its foreign elements on the face, through all the doses (in unlimited growth, the precursor's) of the last cycle, or of most of the last ones where they swing. One usually is after some dose, so a real film may be impure. Growth doesn't count as self-limited where a longer dose of the precursor, or of a co-reactant with Al or Zn, was found to raise the deposit steeply, to several layers. All four functionals put every checked deposition from a halide, a carbonyl or RuO4 too far uphill, by about half of its enthalpy's mean size, so a lack of growth, or etching, may be false even where they agree. This model missed our pass mark against published processes (70% of each outcome right, and temperatures within 50 K, better than guessing their median and 75% in order). So did an earlier version, whose cases guided its changes. It ran at its own doses, on flat faces, and is fitted to no case, but wasn't built blind to any. Growth counted, self-limited or not, at any temperature that the paper tried, unless one foreign solid stayed favoured. The figures are rev-vdW-DF2's. Its new cases are too few for a pass. Of 6 processes that grew the metal, it grew it in 3, but all of those are just old cases with one more dose. In 6 that grew an oxide or a nitride, it grew no metal, but nothing else either. For 7 precursors, its temperatures of decomposition were a mean 219 K from the published ones (42% of the absolute temperature; +162 K with its sign), or 120 K (23%; +40 K) if their carbon can become graphite, against 85 K for guessing their median. Many of the published ones are only upper bounds, and one is disputed. On the old cases, which are no test of the changes, it grew the metal in 19 of the 24 that did (RPBE in 4, and rev-vdW-DF2 in 2 if every adsorbate crowds every other), and wrongly in 3 of the 11 that didn't. It was off by 78 K (16%; +58 K) in 18 lowest reported temperatures of growth, against 47 K for guessing, and by 267 K (50%; +255 K) in 8 of decomposition, or 126 K (24%; +37 K) with graphite, against 86 K. Temperatures outside 50 to 650 °C count as those ends, and without graphite 9 of the 15 precursors didn't decompose below 650 °C. Most of the processes that grew the metal burn the ligands of Ru, Rh or Ir, and none confirms the model's growth from a chloride, or of a silicide or an aluminide. The model also missed our pass mark on published processes for Co, Cu, Ni, Pt, W and four nitrides, with no silicide or aluminide among them. They were listed beforehand, but the model was then changed after runs on closely related cycles, and a few weren't calculated. In rev-vdW-DF2 it grew the metal in 13 of 15 that did (7 if every adsorbate crowds every other, and 4 in RPBE), though two of those were only a Cu precursor's own decomposition. The count stayed at 13 until more of nitrogen's steps were added, which made it 14, but that came after these results had been seen, so the gain is no test. It grew the metal in just 2 of 12 more that had been set aside as poorer tests. It grew a conducting nitride in 2 of 10 that did, and only from 450 °C. Of 28 that gave an oxide, another nitride or nothing, it wrongly grew the conductor in 11 (4 with that crowding), and nothing in 14. With O₂ or O₃ as the only co-reactant, all 12 processes of Co, Cu, Ni and W really gave oxides, but it gave the metal in 7. It was off by a mean 122 K (23% of the absolute temperature; +89 K with its sign) in 11 lowest reported temperatures of growth, most of all on the nitrides, against 79 K for guessing their median. In 11 temperatures of decomposition, many only bounds and none on Cu or Ni, it was off by 264 K (51%; +264 K), or 135 K (26%; +84 K) with graphite, against 66 K. Those figures count as 650 °C the 2 that didn't grow below that, and the 7 that didn't decompose (1 with graphite)."], "members": [{"member": "Sc(Me-amd)3", "note": "No temperature can be given in RPBE. With shared crowding, 773 K. The precursor's carbon has no sink in the model's main runs, so any that stays shuts the face, and limits the growth by assumption. A lack of deposition by the precursor alone, or a window's upper end, is therefore no sign that it's stable. In the other limit, if its carbon can also become graphite with no barrier, which may be too easy, the precursor alone first goes on depositing at 475 °C in rev-vdW-DF2. Only bare C atoms and chains become graphite, so any other fragments can jam the face, and delay that by over 100 K. Near or below the simulated amounts of N*, DFT's layers rebuild the face or react, so their saturation is unsure, and a real face may go on reacting.", "rev-vdW-DF2": 748.0, "r²SCAN+rVV10": 823.0, "optB88-vdW": 773.0}, {"member": "Sc(Me-amd)Cp2", "note": "No temperature can be given in RPBE. As the precursor lands, a ligand already lets go of much of its hold on the metal, so its binding includes that, and its first barriers aren't those of the whole molecule. Whether a search finds such a form is partly chance, and can make similar precursors' binding differ by over 2 eV. The precursor's carbon has no sink in the model's main runs, so any that stays shuts the face, and limits the growth by assumption. A lack of deposition by the precursor alone, or a window's upper end, is therefore no sign that it's stable. In the other limit, if its carbon can also become graphite with no barrier, which may be too easy, the precursor alone first goes on depositing at 450 °C in rev-vdW-DF2. Only bare C atoms and chains become graphite, so any other fragments can jam the face, and delay that by over 100 K. Near or below the simulated amounts of N*, DFT's layers rebuild the face or react, so their saturation is unsure, and a real face may go on reacting.", "rev-vdW-DF2": 723.0, "r²SCAN+rVV10": 798.0, "optB88-vdW": 773.0}, {"member": "Sc(MeCp)3", "note": "No temperature can be given in RPBE. With shared crowding, 623 K. Any metal from the precursor by itself grows at this compound face's rates, though it would soon cover the face, so such growth may be false. As the precursor lands, a ligand already lets go of much of its hold on the metal, so its binding includes that, and its first barriers aren't those of the whole molecule. Whether a search finds such a form is partly chance, and can make similar precursors' binding differ by over 2 eV. The precursor's carbon has no sink in the model's main runs, so any that stays shuts the face, and limits the growth by assumption. A lack of deposition by the precursor alone, or a window's upper end, is therefore no sign that it's stable. In the other limit, if its carbon can also become graphite with no barrier, which may be too easy, the precursor alone first goes on depositing at 325 °C in rev-vdW-DF2. Only bare C atoms and chains become graphite, so any other fragments can jam the face, and delay that by over 100 K.", "rev-vdW-DF2": 598.0, "r²SCAN+rVV10": 623.0, "optB88-vdW": 573.0}, {"member": "Sc(N(CH3)2)3", "note": "With shared crowding, 673 K. Any metal from the precursor by itself grows at this compound face's rates, though it would soon cover the face, so such growth may be false. The precursor's carbon has no sink in the model's main runs, so any that stays shuts the face, and limits the growth by assumption. A lack of deposition by the precursor alone, or a window's upper end, is therefore no sign that it's stable. In the other limit, if its carbon can also become graphite with no barrier, which may be too easy, the precursor alone first goes on depositing at 425 °C in rev-vdW-DF2. Only bare C atoms and chains become graphite, so any other fragments can jam the face, and delay that by over 100 K. Near or below the simulated amounts of N*, DFT's layers rebuild the face or react, so their saturation is unsure, and a real face may go on reacting.", "rev-vdW-DF2": 698.0, "r²SCAN+rVV10": 748.0, "optB88-vdW": 673.0, "RPBE": 698.0}, {"member": "Sc(acac)3", "note": "No temperature can be given in rev-vdW-DF2, r²SCAN+rVV10 and optB88-vdW. As the precursor lands, a ligand already lets go of much of its hold on the metal, so its binding includes that, and its first barriers aren't those of the whole molecule. Whether a search finds such a form is partly chance, and can make similar precursors' binding differ by over 2 eV. The precursor's carbon has no sink in the model's main runs, so any that stays shuts the face, and limits the growth by assumption. A lack of deposition by the precursor alone, or a window's upper end, is therefore no sign that it's stable. In the other limit, if its carbon can also become graphite with no barrier, which may be too easy, the precursor alone still stops up to 650 °C in rev-vdW-DF2. Other residues, or fragments that don't reach bare C, can still shut the face, so that is no sign of stability either. Near or below the simulated amounts of O*, DFT's layers rebuild the face or react, so their saturation is unsure, and a real face may go on reacting.", "RPBE": 898.0}, {"member": "ScCp2Cl", "note": "With shared crowding, 748 K. The precursor's carbon has no sink in the model's main runs, so any that stays shuts the face, and limits the growth by assumption. A lack of deposition by the precursor alone, or a window's upper end, is therefore no sign that it's stable. In the other limit, if its carbon can also become graphite with no barrier, which may be too easy, the precursor alone first goes on depositing at 400 °C in rev-vdW-DF2. Only bare C atoms and chains become graphite, so any other fragments can jam the face, and delay that by over 100 K. Near or below the simulated amounts of Cl*, DFT's layers rebuild the face or react, so their saturation is unsure, and a real face may go on reacting.", "rev-vdW-DF2": 673.0, "r²SCAN+rVV10": 748.0, "optB88-vdW": 698.0, "RPBE": 773.0}, {"member": "ScCp3", "note": "As the precursor lands, a ligand already lets go of much of its hold on the metal, so its binding includes that, and its first barriers aren't those of the whole molecule. Whether a search finds such a form is partly chance, and can make similar precursors' binding differ by over 2 eV. The precursor's carbon has no sink in the model's main runs, so any that stays shuts the face, and limits the growth by assumption. A lack of deposition by the precursor alone, or a window's upper end, is therefore no sign that it's stable. In the other limit, if its carbon can also become graphite with no barrier, which may be too easy, the precursor alone first goes on depositing at 425 °C in rev-vdW-DF2. Only bare C atoms and chains become graphite, so any other fragments can jam the face, and delay that by over 100 K.", "rev-vdW-DF2": 698.0, "r²SCAN+rVV10": 748.0, "optB88-vdW": 673.0, "RPBE": 698.0}], "agreement": {"margin": 25.0, "all methods but RPBE": {"on_each_member's_sign": {"agree": 6, "disagree": 0}, "on_each_pair's_order": {"agree": 9, "disagree": 0, "too_close_to_tell": 6}}, "all methods": {"on_each_member's_sign": {"agree": 6, "disagree": 0}, "on_each_pair's_order": {"agree": 9, "disagree": 0, "too_close_to_tell": 6}}, "r²SCAN+rVV10 against rev-vdW-DF2": {"on_each_member's_sign": {"agree": 6, "disagree": 0}, "on_each_pair's_order": {"agree": 9, "disagree": 0, "too_close_to_tell": 6}, "mean_difference": 58.3, "mean_absolute_difference_as_percent_of_the_mean_size": 8.5, "mean_absolute_difference_in_changes_between_members_as_percent_of_their_mean_size": 38.9}, "optB88-vdW against rev-vdW-DF2": {"on_each_member's_sign": {"agree": 6, "disagree": 0}, "on_each_pair's_order": {"agree": 9, "disagree": 0, "too_close_to_tell": 6}, "mean_difference": 4.17, "mean_absolute_difference_as_percent_of_the_mean_size": 4.2, "mean_absolute_difference_in_changes_between_members_as_percent_of_their_mean_size": 63.9}, "RPBE against rev-vdW-DF2": {"on_each_member's_sign": {"agree": 3, "disagree": 0}, "on_each_pair's_order": {"agree": 0, "disagree": 0, "too_close_to_tell": 3}, "mean_difference": 33.3, "mean_absolute_difference_as_percent_of_the_mean_size": 4.8, "mean_absolute_difference_in_changes_between_members_as_percent_of_their_mean_size": null}}}, {"quantity": "the width of the film's window of self-limited growth up to 400 °C, in K (25 for each temperature in it)", "methods_and_checks": ["Our own mean-field simulations of thermal ALD on one face of the film, every 25 °C from 50 to 650 °C, with rate constants from plane-wave DFT: rev-vdW-DF2's structures and vibrations, and each functional's single points. Doses are 10 Pa of the precursor for 2 s and 100 Pa of each co-reactant for 10 s. optB88-vdW is close kin to rev-vdW-DF2, and RPBE has no dispersion, which can give a molecule a false barrier to landing. The model has only the film's own surface and buries free carbon only where a quantity says so, so it can miss the decomposition that ends a real window. It assumes that by-products never return, so that an uphill cycle can run, that a dose of Si or B limits itself, and that just one layer of a compound film can react in a cycle, and mixes freely. It also assumes that H and a co-reactant's own species don't crowd the precursor's, though in DFT's layers they do. Many windows rest on that, so a note gives rev-vdW-DF2's value with shared crowding where it differs. Each cycle has its own list of steps, whose choice can change a carbon-bearing precursor's growth hundreds of times, and decide whether there is any. A full layer can jam, since a step's products need their whole size in it, which can give a false lack of growth. Growth can be very sensitive to those sizes: making one residue 7% smaller cut one cycle's a hundredfold, and giving fragments that differ only in H their own sizes, in place of one, moved some onsets by over 200 K, in several functionals alike. Growth counts as the film's where it's near its composition, the precursor doesn't go on depositing with its residues, and no one foreign solid stays favoured, with over one atom a nm² of its foreign elements on the face, through all the doses (in unlimited growth, the precursor's) of the last cycle, or of most of the last ones where they swing. One usually is after some dose, so a real film may be impure. Growth doesn't count as self-limited where a longer dose of the precursor, or of a co-reactant with Al or Zn, was found to raise the deposit steeply, to several layers. All four functionals put every checked deposition from a halide, a carbonyl or RuO4 too far uphill, by about half of its enthalpy's mean size, so a lack of growth, or etching, may be false even where they agree. This model missed our pass mark against published processes (70% of each outcome right, and temperatures within 50 K, better than guessing their median and 75% in order). So did an earlier version, whose cases guided its changes. It ran at its own doses, on flat faces, and is fitted to no case, but wasn't built blind to any. Growth counted, self-limited or not, at any temperature that the paper tried, unless one foreign solid stayed favoured. The figures are rev-vdW-DF2's. Its new cases are too few for a pass. Of 6 processes that grew the metal, it grew it in 3, but all of those are just old cases with one more dose. In 6 that grew an oxide or a nitride, it grew no metal, but nothing else either. For 7 precursors, its temperatures of decomposition were a mean 219 K from the published ones (42% of the absolute temperature; +162 K with its sign), or 120 K (23%; +40 K) if their carbon can become graphite, against 85 K for guessing their median. Many of the published ones are only upper bounds, and one is disputed. On the old cases, which are no test of the changes, it grew the metal in 19 of the 24 that did (RPBE in 4, and rev-vdW-DF2 in 2 if every adsorbate crowds every other), and wrongly in 3 of the 11 that didn't. It was off by 78 K (16%; +58 K) in 18 lowest reported temperatures of growth, against 47 K for guessing, and by 267 K (50%; +255 K) in 8 of decomposition, or 126 K (24%; +37 K) with graphite, against 86 K. Temperatures outside 50 to 650 °C count as those ends, and without graphite 9 of the 15 precursors didn't decompose below 650 °C. Most of the processes that grew the metal burn the ligands of Ru, Rh or Ir, and none confirms the model's growth from a chloride, or of a silicide or an aluminide. The model also missed our pass mark on published processes for Co, Cu, Ni, Pt, W and four nitrides, with no silicide or aluminide among them. They were listed beforehand, but the model was then changed after runs on closely related cycles, and a few weren't calculated. In rev-vdW-DF2 it grew the metal in 13 of 15 that did (7 if every adsorbate crowds every other, and 4 in RPBE), though two of those were only a Cu precursor's own decomposition. The count stayed at 13 until more of nitrogen's steps were added, which made it 14, but that came after these results had been seen, so the gain is no test. It grew the metal in just 2 of 12 more that had been set aside as poorer tests. It grew a conducting nitride in 2 of 10 that did, and only from 450 °C. Of 28 that gave an oxide, another nitride or nothing, it wrongly grew the conductor in 11 (4 with that crowding), and nothing in 14. With O₂ or O₃ as the only co-reactant, all 12 processes of Co, Cu, Ni and W really gave oxides, but it gave the metal in 7. It was off by a mean 122 K (23% of the absolute temperature; +89 K with its sign) in 11 lowest reported temperatures of growth, most of all on the nitrides, against 79 K for guessing their median. In 11 temperatures of decomposition, many only bounds and none on Cu or Ni, it was off by 264 K (51%; +264 K), or 135 K (26%; +84 K) with graphite, against 66 K. Those figures count as 650 °C the 2 that didn't grow below that, and the 7 that didn't decompose (1 with graphite)."], "members": [{"member": "Sc(Me-amd)3", "note": "The precursor's carbon has no sink in the model's main runs, so any that stays shuts the face, and limits the growth by assumption. A lack of deposition by the precursor alone, or a window's upper end, is therefore no sign that it's stable. In the other limit, if its carbon can also become graphite with no barrier, which may be too easy, the precursor alone first goes on depositing at 475 °C in rev-vdW-DF2. Only bare C atoms and chains become graphite, so any other fragments can jam the face, and delay that by over 100 K. Near or below the simulated amounts of N*, DFT's layers rebuild the face or react, so their saturation is unsure, and a real face may go on reacting.", "rev-vdW-DF2": 0.0, "r²SCAN+rVV10": 0.0, "optB88-vdW": 0.0, "RPBE": 0.0}, {"member": "Sc(Me-amd)Cp2", "note": "As the precursor lands, a ligand already lets go of much of its hold on the metal, so its binding includes that, and its first barriers aren't those of the whole molecule. Whether a search finds such a form is partly chance, and can make similar precursors' binding differ by over 2 eV. The precursor's carbon has no sink in the model's main runs, so any that stays shuts the face, and limits the growth by assumption. A lack of deposition by the precursor alone, or a window's upper end, is therefore no sign that it's stable. In the other limit, if its carbon can also become graphite with no barrier, which may be too easy, the precursor alone first goes on depositing at 450 °C in rev-vdW-DF2. Only bare C atoms and chains become graphite, so any other fragments can jam the face, and delay that by over 100 K. Near or below the simulated amounts of N*, DFT's layers rebuild the face or react, so their saturation is unsure, and a real face may go on reacting.", "rev-vdW-DF2": 0.0, "r²SCAN+rVV10": 0.0, "optB88-vdW": 0.0, "RPBE": 0.0}, {"member": "Sc(MeCp)3", "note": "Any metal from the precursor by itself grows at this compound face's rates, though it would soon cover the face, so such growth may be false. As the precursor lands, a ligand already lets go of much of its hold on the metal, so its binding includes that, and its first barriers aren't those of the whole molecule. Whether a search finds such a form is partly chance, and can make similar precursors' binding differ by over 2 eV. The precursor's carbon has no sink in the model's main runs, so any that stays shuts the face, and limits the growth by assumption. A lack of deposition by the precursor alone, or a window's upper end, is therefore no sign that it's stable. In the other limit, if its carbon can also become graphite with no barrier, which may be too easy, the precursor alone first goes on depositing at 325 °C in rev-vdW-DF2. Only bare C atoms and chains become graphite, so any other fragments can jam the face, and delay that by over 100 K. ScCl3 leaves as fast as its vapour pressure in the model allows at 325 °C in optB88-vdW. That rate is an upper bound, and the pressure can be several powers of ten off, so any etching, onset or end of growth there is unsure. At 325 to 375 °C in optB88-vdW the cycles don't settle, but swing, and their mean is given. Such swings need the model's uniform layer, and may not be real.", "rev-vdW-DF2": 0.0, "r²SCAN+rVV10": 0.0, "optB88-vdW": 0.0, "RPBE": 0.0}, {"member": "Sc(N(CH3)2)3", "note": "Any metal from the precursor by itself grows at this compound face's rates, though it would soon cover the face, so such growth may be false. The precursor's carbon has no sink in the model's main runs, so any that stays shuts the face, and limits the growth by assumption. A lack of deposition by the precursor alone, or a window's upper end, is therefore no sign that it's stable. In the other limit, if its carbon can also become graphite with no barrier, which may be too easy, the precursor alone first goes on depositing at 425 °C in rev-vdW-DF2. Only bare C atoms and chains become graphite, so any other fragments can jam the face, and delay that by over 100 K. Near or below the simulated amounts of N*, DFT's layers rebuild the face or react, so their saturation is unsure, and a real face may go on reacting.", "rev-vdW-DF2": 0.0, "r²SCAN+rVV10": 0.0, "optB88-vdW": 0.0, "RPBE": 0.0}, {"member": "Sc(acac)3", "note": "As the precursor lands, a ligand already lets go of much of its hold on the metal, so its binding includes that, and its first barriers aren't those of the whole molecule. Whether a search finds such a form is partly chance, and can make similar precursors' binding differ by over 2 eV. The precursor's carbon has no sink in the model's main runs, so any that stays shuts the face, and limits the growth by assumption. A lack of deposition by the precursor alone, or a window's upper end, is therefore no sign that it's stable. In the other limit, if its carbon can also become graphite with no barrier, which may be too easy, the precursor alone still stops up to 650 °C in rev-vdW-DF2. Other residues, or fragments that don't reach bare C, can still shut the face, so that is no sign of stability either. Near or below the simulated amounts of O*, DFT's layers rebuild the face or react, so their saturation is unsure, and a real face may go on reacting.", "rev-vdW-DF2": 0.0, "r²SCAN+rVV10": 0.0, "optB88-vdW": 0.0, "RPBE": 0.0}, {"member": "ScBr3", "note": "In rev-vdW-DF2 ScBr3's dose is over 10,000 times its vapour pressure at 50 to 325 °C, so it would probably just condense there. The model doesn't let it, so any growth there may be false.", "rev-vdW-DF2": 0.0, "r²SCAN+rVV10": 0.0, "optB88-vdW": 0.0, "RPBE": 0.0}, {"member": "ScCl3", "note": "In rev-vdW-DF2 ScCl3's dose is over 10,000 times its vapour pressure at 50 to 350 °C, so it would probably just condense there. The model doesn't let it, so any growth there may be false. Near or below the simulated amounts of Cl*, DFT's layers rebuild the face or react, so their saturation is unsure, and a real face may go on reacting.", "rev-vdW-DF2": 0.0, "r²SCAN+rVV10": 0.0, "optB88-vdW": 0.0, "RPBE": 0.0}, {"member": "ScCp2Cl", "note": "The precursor's carbon has no sink in the model's main runs, so any that stays shuts the face, and limits the growth by assumption. A lack of deposition by the precursor alone, or a window's upper end, is therefore no sign that it's stable. In the other limit, if its carbon can also become graphite with no barrier, which may be too easy, the precursor alone first goes on depositing at 400 °C in rev-vdW-DF2. Only bare C atoms and chains become graphite, so any other fragments can jam the face, and delay that by over 100 K. Near or below the simulated amounts of Cl*, DFT's layers rebuild the face or react, so their saturation is unsure, and a real face may go on reacting.", "rev-vdW-DF2": 0.0, "r²SCAN+rVV10": 0.0, "optB88-vdW": 0.0, "RPBE": 0.0}, {"member": "ScCp3", "note": "As the precursor lands, a ligand already lets go of much of its hold on the metal, so its binding includes that, and its first barriers aren't those of the whole molecule. Whether a search finds such a form is partly chance, and can make similar precursors' binding differ by over 2 eV. The precursor's carbon has no sink in the model's main runs, so any that stays shuts the face, and limits the growth by assumption. A lack of deposition by the precursor alone, or a window's upper end, is therefore no sign that it's stable. In the other limit, if its carbon can also become graphite with no barrier, which may be too easy, the precursor alone first goes on depositing at 425 °C in rev-vdW-DF2. Only bare C atoms and chains become graphite, so any other fragments can jam the face, and delay that by over 100 K. ", "rev-vdW-DF2": 0.0, "r²SCAN+rVV10": 0.0, "optB88-vdW": 0.0, "RPBE": 0.0}, {"member": "ScI3", "note": "In rev-vdW-DF2 ScI3's dose is over 10,000 times its vapour pressure at 50 to 325 °C, so it would probably just condense there. The model doesn't let it, so any growth there may be false.", "rev-vdW-DF2": 0.0, "r²SCAN+rVV10": 0.0, "optB88-vdW": 0.0, "RPBE": 0.0}], "agreement": {"margin": 25.0, "all methods but RPBE": {"on_each_member's_sign": {"agree": 0, "disagree": 0, "too_close_to_tell": 10}, "on_each_pair's_order": {"agree": 0, "disagree": 0, "too_close_to_tell": 45}}, "all methods": {"on_each_member's_sign": {"agree": 0, "disagree": 0, "too_close_to_tell": 10}, "on_each_pair's_order": {"agree": 0, "disagree": 0, "too_close_to_tell": 45}}, "r²SCAN+rVV10 against rev-vdW-DF2": {"on_each_member's_sign": {"agree": 0, "disagree": 0, "too_close_to_tell": 10}, "on_each_pair's_order": {"agree": 0, "disagree": 0, "too_close_to_tell": 45}, "mean_difference": 0.0, "mean_absolute_difference_as_percent_of_the_mean_size": null, "mean_absolute_difference_in_changes_between_members_as_percent_of_their_mean_size": null}, "optB88-vdW against rev-vdW-DF2": {"on_each_member's_sign": {"agree": 0, "disagree": 0, "too_close_to_tell": 10}, "on_each_pair's_order": {"agree": 0, "disagree": 0, "too_close_to_tell": 45}, "mean_difference": 0.0, "mean_absolute_difference_as_percent_of_the_mean_size": null, "mean_absolute_difference_in_changes_between_members_as_percent_of_their_mean_size": null}, "RPBE against rev-vdW-DF2": {"on_each_member's_sign": {"agree": 0, "disagree": 0, "too_close_to_tell": 10}, "on_each_pair's_order": {"agree": 0, "disagree": 0, "too_close_to_tell": 45}, "mean_difference": 0.0, "mean_absolute_difference_as_percent_of_the_mean_size": null, "mean_absolute_difference_in_changes_between_members_as_percent_of_their_mean_size": null}}}]}